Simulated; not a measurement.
{"material": "I-42d CuInSe₂(110) on R-3m KErTe₂(10-11)", "family": "junctions of semiconductors and insulators", "design": {"substrate": "KErTe2", "film": "CuInSe2", "fit": 1}, "method": "One abrupt interface between two stoichiometric slabs in vacuum, at 0 K, with the film strained to the substrate. Indices are on the axes of each space group's standard setting. Each crystal was relaxed beforehand in r²SCAN+rVV10 in VASP. The learned potential PET-MAD ranked its faces and endings, and with D3 chose the arrangement, and but for magnetic metals and some other magnets set the film's thinning and inner displacements and each slab's far face, which DFT holds as they are. r²SCAN+rVV10 in our DFT code (PAW, 480 eV, dipole correction) relaxed up to 6 Å on each side of the interface, and the same atoms of each slab alone, for up to three pairs of endings. The values are those of the pair with the highest work of separation less the cost of its two cuts, which is the potential's less what the bare slabs gain in DFT. Band edges are those of the unstrained bulk crystals in HSE06, plus any spin–orbit shift from r²SCAN in VASP, lined up by the atoms' potentials in each slab's middle, and followed to the interface along any field there.", "check_against_measurements": {"summary": "The valence offsets were compared with published measurements on 103 pairs, whatever face was measured, and the conduction offsets on 40, many of them derived from measured gaps. They were 0.91 and 0.93 eV off (root mean square). Half of the valence offsets were within 0.38 eV, but 19 missed by over 1 eV, and the worst by 3.9 eV. Sorted afterwards, those with a face that is said to be made neutral by a partly filled plane, or with a warning of a field, did no better than predicting no change, and those with a gap of over 6 eV were about 1.2 eV off. The work and the dipole are unchecked. About a fifth of the library was added after this comparison: most of its magnets, ordered alloys and semimetals, every crystal of over 24 atoms, and those with Pr, Nd or a noble gas.", "properties": {"valence offset": {"bar": "missed, with a mean error in a change of 0.92 eV, against a bar of 0.35 and 1.76 for predicting no change", "least_change_taken_as_resolved": "0.95 eV"}, "conduction offset": {"bar": "missed, with a mean error in a change of 0.70 eV, against a bar of 0.35 and 1.42 for predicting no change", "least_change_taken_as_resolved": "0.95 eV"}}}, "known_limit": "Where our DFT code holds a lanthanide's 4f shell in the core, it uses pslibrary's PAW files with an added f projector. That projector was set by agreement with VASP, so a repeat in VASP isn't wholly independent. Our DFT code often warns that a k-mesh, which is shifted off Γ, lacks the crystal's symmetry. For 107 bulk crystals with that warning, the HSE06 gaps were within 0.1 eV of VASP's. Its effect on the slabs is untested.", "warnings": ["The 4f electrons of Er are held in the core, as for a trivalent atom, by pslibrary's PAW files with an added f projector that was set by agreement with VASP.", "Nothing tests how far the two crystals would react in time, or whether this interface could be grown. Other faces, endings or oxygen contents can give very different values."], "caution": "Some of these results are doubtful; see the notes after them.", "substrate": {"formula": "KErTe2", "space_group": "R-3m", "lattice_lengths_A": [4.428, 4.428, 24.321], "face": "(10-11)", "cells_in_the_ending": 2, "outer_planes_before_relaxing": "K, Te₂ at 0.9 Å, Er₂ at 1.9 Å, Te₂ at 2.9 Å", "on_the_relaxed_bare_face": "each element's outermost atom lies at a depth of 0.0 Å for K, 0.8 Å for Te and 2.1 Å for Er", "hse06_gap_eV": 1.65, "r2scan_rvv10_gap_without_spin_orbit_coupling_eV": 1.6, "spin_orbit_coupling_included": true, "bare_ionisation_energy_eV": 4.2, "bare_electron_affinity_eV": 2.55}, "film": {"formula": "CuInSe2", "space_group": "I-42d", "lattice_lengths_A": [5.786, 5.786, 11.613], "face": "(110)", "cells_in_the_ending": 1, "outer_planes_before_relaxing": "CuInSe₂, CuInSe₂ at 2.2 Å", "on_the_relaxed_bare_face": "each element's outermost atom lies at a depth of 0.0 Å for Se, 0.8 Å for In and 0.8 Å for Cu", "note": "The lattice lengths are the unstrained crystal's, and the bare levels the strained film's.", "hse06_gap_eV": 0.74, "r2scan_rvv10_gap_without_spin_orbit_coupling_eV": 0.03, "spin_orbit_coupling_included": true, "bare_ionisation_energy_eV": 5.53, "bare_electron_affinity_eV": 4.79}, "fit": "3 cells of CuInSe₂(110) on 4 of KErTe₂(10-11), with [1-10] along [01-1-1], in 145.4 Å² and 212 atoms; the film is strained by +4.1% and −2.0% in the plane and −0.2% along its normal", "values": {"valence_offset_eV": -0.17, "conduction_offset_eV": -1.08, "work_of_separation_J_per_m2": 0.39, "shortest_distance_across_A": 2.57, "interface_dipole_eV": 1.16, "alignment": "staggered (type II), with the lower conduction edge in CuInSe₂ and the higher valence edge in KErTe₂"}, "standard_errors": {}, "definitions": {"valence_offset_eV": "The film's valence edge less the substrate's.", "conduction_offset_eV": "The film's conduction edge less the substrate's.", "work_of_separation_J_per_m2": "The energy to part the interface into two relaxed slabs, with the film still strained.", "shortest_distance_across_A": "The shortest distance between an atom of the substrate and one of the film.", "interface_dipole_eV": "How far joining raises the film's levels against the substrate's, from where a common vacuum level puts them."}, "search": ["the learned potential PET-MAD, with D3's dispersion, relaxed 32 placings, and has a work of separation of 0.43 J/m² for this one", "KErTe₂(10-11) is made neutral by a partly filled outer plane, and ends, before relaxing and in 2 cells of its face, in K, Te₂ at 0.9 Å, Er₂ at 1.9 Å, Te₂ at 2.9 Å", "CuInSe₂ ends, before relaxing and in one cell of its face, in CuInSe₂, CuInSe₂ at 2.2 Å", "the potential has no spin, and was given Y in place of Er"], "other_endings": [], "bonding": "shortest distance across 2.57 Å (Cu–Te, the film's atom first); contacts within 1.17 times their covalent radii and 0.7 Å of both atoms' shortest: Cu–Te 0.7 per nm² at 2.57 Å, In–Te 1.4 per nm² at 2.84–2.86 Å, Se–K 4.8 per nm² at 3.07–3.64 Å, Se–Er 1.4 per nm² at 3.08–3.14 Å, Cu–K 2.8 per nm² at 3.27–3.74 Å", "structure": {"cell_A": [[-2.214, 8.207, 0.0], [-15.5, -8.207, 0.0], [0.0, 0.0, 56.0]], "symbols": "K Te Te Er Er Te Te K K Te Te Er Er Te Te K K Te Te Er Er Te Te K K Te Te Er Er Te Te K K Te Te Er Er Te Te K K Te Te Er Er Te Te K K Te Te Er Er Te Te K K Te Te Er Er Te Te K K Te Te Er Er Te Te K K Te Te Er Er Te Te K Se Cu In Se Se Cu In Se Se Cu In Se Se Cu In Se Se Cu In Se Se Cu In Se Se Cu In Se Se Cu In Se Se Cu In Se Se Cu In Se Se Cu In Se Se Cu In Se Se Cu In Se Se Cu In Se Se Cu In Se Se Cu In Se Se Cu In Se Se Cu In Se Se Cu In Se Se Cu In Se Se Cu In Se Se Cu In Se Se Cu In Se Se Cu In Se Se Cu In Se Se Cu In Se Se Cu In Se Se Cu In Se Se Cu In Se Se Cu In Se Se Cu In Se Se Cu In Se Se Cu In Se", "substrate_atoms": 80, "positions_from_the_learned_potential_A": [[-4.46, 5.38, 7.5], [-2.22, 7.79, 8.28], [-4.41, -0.33, 8.24], [-6.66, 1.12, 9.56], [-2.19, 1.16, 9.58], [-4.44, 3.22, 10.32], [-8.84, 3.17, 10.37], [-2.17, 5.73, 11.17], [-6.69, 5.75, 11.16], [-6.64, 0.02, 12.33], [-2.22, 0.02, 12.32], [-4.43, 2.01, 13.23], [-8.86, 2.01, 13.23], [-2.21, 3.89, 14.22], [-6.64, 3.89, 14.22], [-6.64, -1.79, 15.12], [-4.43, 6.42, 15.12], [-4.43, 0.73, 16.02], [-8.86, 0.73, 16.02], [-2.21, 2.61, 17.01], [-6.64, 2.61, 17.01], [-8.86, 4.49, 18.01], [-4.43, 4.49, 18.01], [-4.43, -1.19, 18.91], [-2.21, 7.01, 18.91], [-2.21, 1.33, 19.8], [-6.64, 1.33, 19.8], [-8.92, 3.23, 20.86], [-4.42, 3.2, 20.79], [-6.66, 5.16, 21.64], [-2.17, 5.06, 21.79], [-2.13, -0.58, 22.64], [-6.86, -0.44, 22.51], [-8.92, 2.05, 23.75], [-4.56, 1.75, 23.53], [-6.63, 3.92, 24.32], [-2.36, 3.58, 24.47], [-4.39, 5.52, 25.23], [-6.37, -2.1, 25.18], [-4.06, -0.14, 26.46], [-11.11, -2.83, 7.5], [-8.86, -0.42, 8.28], [-13.27, -0.33, 8.24], [-15.52, 1.12, 9.56], [-11.04, 1.16, 9.58], [-11.08, -4.99, 10.32], [-15.49, -5.03, 10.37], [-8.82, -2.47, 11.17], [-13.33, -2.46, 11.16], [-15.49, 0.02, 12.33], [-11.08, 0.02, 12.32], [-13.29, 2.01, 13.23], [-15.5, -6.19, 13.23], [-8.86, -4.32, 14.22], [-13.29, -4.32, 14.22], [-15.5, -1.79, 15.12], [-11.07, -1.79, 15.12], [-13.29, 0.73, 16.02], [-15.5, -7.47, 16.02], [-11.07, 2.61, 17.01], [-13.29, -5.6, 17.01], [-15.5, -3.72, 18.01], [-11.07, -3.72, 18.01], [-13.29, -1.19, 18.91], [-8.86, -1.19, 18.91], [-11.07, 1.33, 19.8], [-13.29, -6.88, 19.8], [-15.46, -5.01, 20.87], [-11.07, -4.98, 20.93], [-13.3, -3.07, 21.92], [-8.89, -3.06, 21.86], [-11.1, -0.45, 22.85], [-15.4, -0.56, 22.94], [-15.39, -6.29, 23.69], [-13.22, 2.08, 23.87], [-13.15, -4.21, 24.81], [-8.75, -4.11, 24.85], [-10.99, -2.29, 25.63], [-15.82, -2.79, 25.75], [-16.99, 0.37, 26.69], [-4.13, 6.05, 48.33], [-2.6, 4.3, 47.65], [-8.24, 3.08, 47.69], [-3.13, 2.18, 48.5], [-16.24, -3.28, 46.32], [-4.15, 1.75, 46.4], [-5.57, 5.75, 46.2], [-6.2, 3.23, 46.1], [-2.94, 1.95, 44.31], [-1.09, 0.35, 44.22], [-2.2, 4.48, 44.21], [-4.13, 6.27, 44.06], [-6.34, 3.53, 42.28], [-14.38, -5.12, 42.15], [-4.42, 1.71, 42.15], [-16.25, -3.54, 42.04], [-4.07, 6.03, 40.23], [-2.2, 4.46, 40.12], [-1.1, 0.34, 40.12], [-3.01, 2.17, 39.99], [-16.3, -3.31, 38.19], [-4.42, 1.72, 38.07], [-5.53, 5.82, 38.07], [-6.28, 3.3, 37.96], [-2.96, 1.93, 36.15], [-1.1, 0.36, 36.03], [-2.21, 4.45, 36.04], [-4.12, 6.27, 35.91], [-6.34, 3.53, 34.11], [-14.38, -5.12, 33.99], [-4.42, 1.71, 33.98], [-16.25, -3.54, 33.87], [-4.09, 5.98, 32.12], [-2.23, 4.38, 31.97], [-1.14, 0.29, 32.0], [-3.06, 2.1, 31.74], [-16.27, -3.08, 30.18], [-4.22, 1.67, 29.61], [-5.64, 5.79, 30.0], [-6.26, 3.24, 29.71], [-2.89, 2.47, 27.62], [-1.62, 0.96, 28.87], [-2.09, 4.93, 27.93], [-3.95, 6.79, 28.34], [-12.98, -4.89, 48.33], [-13.67, 1.56, 47.65], [-1.59, 0.35, 47.69], [-14.2, -0.56, 48.5], [-11.81, 2.2, 46.32], [-15.22, -0.99, 46.4], [-14.43, -5.19, 46.2], [-15.05, -7.72, 46.1], [-14.01, -0.79, 44.31], [-12.16, -2.38, 44.22], [-13.27, 1.74, 44.21], [-12.98, -4.67, 44.06], [-15.19, -7.41, 42.28], [-9.95, 0.35, 42.15], [-15.49, -1.02, 42.15], [-11.82, 1.93, 42.04], [-12.93, -4.91, 40.23], [-13.28, 1.72, 40.12], [-12.17, -2.39, 40.12], [-14.08, -0.57, 39.99], [-11.87, 2.17, 38.19], [-15.49, -1.02, 38.07], [-14.39, -5.13, 38.07], [-15.14, -7.65, 37.96], [-14.03, -0.81, 36.15], [-12.17, -2.38, 36.03], [-13.28, 1.71, 36.04], [-12.98, -4.67, 35.91], [-15.19, -7.41, 34.11], [-9.95, 0.35, 33.99], [-15.49, -1.02, 33.98], [-11.82, 1.93, 33.87], [-12.9, -4.84, 32.1], [-13.35, 1.73, 32.01], [-12.14, -2.34, 31.96], [-14.06, -0.55, 31.87], [-11.74, 2.16, 30.28], [-15.24, -0.85, 29.79], [-14.46, -4.91, 30.02], [-15.0, -7.44, 29.98], [-14.02, -0.74, 27.76], [-12.23, -2.41, 27.88], [-13.54, 1.54, 28.62], [-12.99, -4.79, 27.81], [-8.55, 0.58, 48.33], [-7.03, -1.17, 47.65], [-12.67, -2.39, 47.69], [-7.56, -3.3, 48.5], [-5.17, -0.54, 46.32], [-8.58, -3.72, 46.4], [-10.0, 0.28, 46.2], [-10.62, -2.24, 46.1], [-7.37, -3.52, 44.31], [-7.73, 3.09, 44.22], [-6.63, -1.0, 44.21], [-8.56, 0.8, 44.06], [-10.76, -1.94, 42.28], [-5.52, 5.82, 42.15], [-8.85, -3.76, 42.15], [-5.18, -0.81, 42.04], [-8.5, 0.56, 40.23], [-6.63, -1.01, 40.12], [-7.74, 3.08, 40.12], [-7.44, -3.3, 39.99], [-5.23, -0.57, 38.19], [-8.85, -3.75, 38.07], [-9.96, 0.34, 38.07], [-10.71, -2.18, 37.96], [-7.39, -3.54, 36.15], [-7.74, 3.09, 36.03], [-6.64, -1.02, 36.04], [-8.55, 0.8, 35.91], [-10.76, -1.94, 34.11], [-5.52, 5.82, 33.99], [-8.85, -3.76, 33.98], [-5.18, -0.81, 33.87], [-8.46, 0.52, 32.07], [-6.54, -0.99, 31.85], [-7.72, 3.04, 31.93], [-7.38, -3.29, 31.83], [-5.34, -0.63, 29.72], [-8.84, -3.71, 29.96], [-9.9, 0.29, 29.89], [-10.73, -2.21, 29.78], [-7.85, -4.13, 27.81], [-8.19, 2.75, 28.41], [-7.12, -1.61, 27.87], [-8.66, 0.54, 27.64]], "relaxed_positions_A": [[-4.46, 5.38, 7.5], [-2.22, 7.79, 8.28], [-4.41, -0.33, 8.24], [-6.66, 1.12, 9.56], [-2.19, 1.16, 9.58], [-4.44, 3.22, 10.32], [-8.84, 3.17, 10.37], [-2.17, 5.73, 11.17], [-6.69, 5.75, 11.16], [-6.64, 0.02, 12.33], [-2.22, 0.02, 12.32], [-4.43, 2.01, 13.23], [-8.86, 2.01, 13.23], [-2.21, 3.89, 14.22], [-6.64, 3.89, 14.22], [-6.64, -1.79, 15.12], [-4.43, 6.42, 15.12], [-4.43, 0.73, 16.02], [-8.86, 0.73, 16.02], [-2.21, 2.61, 17.01], [-6.64, 2.61, 17.01], [-8.86, 4.49, 18.01], [-4.43, 4.49, 18.01], [-4.43, -1.19, 18.91], [-2.21, 7.01, 18.91], [-2.21, 1.33, 19.8], [-6.64, 1.33, 19.8], [-8.91, 3.22, 20.83], [-4.42, 3.18, 20.74], [-6.65, 5.12, 21.61], [-2.18, 5.04, 21.71], [-2.14, -0.6, 22.64], [-6.87, -0.45, 22.52], [-8.91, 2.08, 23.72], [-4.54, 1.77, 23.49], [-6.61, 3.9, 24.25], [-2.34, 3.62, 24.32], [-4.38, 5.46, 25.22], [-6.34, -2.15, 25.16], [-4.03, -0.16, 26.41], [-11.11, -2.83, 7.5], [-8.86, -0.42, 8.28], [-13.27, -0.33, 8.24], [-15.52, 1.12, 9.56], [-11.04, 1.16, 9.58], [-11.08, -4.99, 10.32], [-15.49, -5.03, 10.37], [-8.82, -2.47, 11.17], [-13.33, -2.46, 11.16], [-15.49, 0.02, 12.33], [-11.08, 0.02, 12.32], [-13.29, 2.01, 13.23], [-15.5, -6.19, 13.23], [-8.86, -4.32, 14.22], [-13.29, -4.32, 14.22], [-15.5, -1.79, 15.12], [-11.07, -1.79, 15.12], [-13.29, 0.73, 16.02], [-15.5, -7.47, 16.02], [-11.07, 2.61, 17.01], [-13.29, -5.6, 17.01], [-15.5, -3.72, 18.01], [-11.07, -3.72, 18.01], [-13.29, -1.19, 18.91], [-8.86, -1.19, 18.91], [-11.07, 1.33, 19.8], [-13.29, -6.88, 19.8], [-15.46, -5.03, 20.82], [-11.07, -5.0, 20.89], [-13.29, -3.11, 21.88], [-8.89, -3.1, 21.84], [-11.09, -0.45, 22.82], [-15.4, -0.58, 22.9], [-15.39, -6.29, 23.65], [-13.22, 2.09, 23.86], [-13.14, -4.2, 24.73], [-8.76, -4.1, 24.78], [-11.0, -2.31, 25.57], [-15.82, -2.84, 25.71], [-16.94, 0.38, 26.68], [-4.14, 6.05, 48.32], [-2.61, 4.3, 47.64], [-8.25, 3.08, 47.68], [-3.14, 2.17, 48.49], [-16.25, -3.28, 46.31], [-4.16, 1.75, 46.39], [-5.58, 5.75, 46.19], [-6.21, 3.23, 46.09], [-2.95, 1.95, 44.29], [-1.1, 0.35, 44.21], [-2.21, 4.47, 44.19], [-4.14, 6.27, 44.05], [-6.35, 3.53, 42.27], [-14.39, -5.12, 42.14], [-4.43, 1.71, 42.14], [-16.26, -3.55, 42.03], [-4.08, 6.03, 40.22], [-2.22, 4.46, 40.11], [-1.11, 0.34, 40.11], [-3.02, 2.17, 39.98], [-16.31, -3.31, 38.18], [-4.43, 1.72, 38.06], [-5.54, 5.81, 38.05], [-6.29, 3.29, 37.95], [-2.97, 1.93, 36.14], [-1.11, 0.35, 36.02], [-2.22, 4.45, 36.03], [-4.13, 6.27, 35.9], [-6.35, 3.53, 34.1], [-14.39, -5.12, 33.98], [-4.43, 1.71, 33.97], [-16.26, -3.55, 33.86], [-4.1, 5.98, 32.1], [-2.24, 4.4, 31.94], [-1.15, 0.29, 31.98], [-3.06, 2.11, 31.74], [-16.3, -3.1, 30.11], [-4.25, 1.65, 29.63], [-5.64, 5.78, 29.97], [-6.28, 3.23, 29.69], [-2.92, 2.41, 27.68], [-1.59, 0.95, 28.87], [-2.14, 4.88, 27.86], [-3.93, 6.79, 28.32], [-12.99, -4.9, 48.32], [-13.68, 1.56, 47.64], [-1.61, 0.35, 47.68], [-14.21, -0.56, 48.49], [-11.82, 2.19, 46.31], [-15.24, -0.99, 46.39], [-14.44, -5.19, 46.19], [-15.06, -7.72, 46.09], [-14.02, -0.79, 44.29], [-12.17, -2.38, 44.21], [-13.28, 1.74, 44.19], [-13.0, -4.67, 44.05], [-15.2, -7.41, 42.27], [-9.96, 0.35, 42.14], [-15.5, -1.03, 42.14], [-11.83, 1.93, 42.03], [-12.94, -4.91, 40.22], [-13.29, 1.72, 40.11], [-12.18, -2.39, 40.11], [-14.1, -0.57, 39.98], [-11.88, 2.16, 38.18], [-15.5, -1.02, 38.06], [-14.4, -5.13, 38.05], [-15.15, -7.65, 37.95], [-14.05, -0.81, 36.14], [-12.18, -2.38, 36.02], [-13.29, 1.71, 36.03], [-12.99, -4.67, 35.9], [-15.2, -7.41, 34.1], [-9.96, 0.35, 33.98], [-15.5, -1.03, 33.97], [-11.83, 1.93, 33.86], [-12.92, -4.84, 32.08], [-13.36, 1.74, 32.02], [-12.16, -2.34, 31.94], [-14.08, -0.55, 31.86], [-11.78, 2.12, 30.26], [-15.29, -0.88, 29.78], [-14.45, -4.89, 29.97], [-14.98, -7.44, 29.99], [-14.02, -0.79, 27.78], [-12.22, -2.43, 27.84], [-13.51, 1.53, 28.51], [-12.99, -4.82, 27.75], [-8.57, 0.57, 48.32], [-7.04, -1.18, 47.64], [-12.68, -2.39, 47.68], [-7.57, -3.3, 48.49], [-5.18, -0.54, 46.31], [-8.59, -3.73, 46.39], [-10.01, 0.28, 46.19], [-10.64, -2.25, 46.09], [-7.38, -3.53, 44.29], [-7.74, 3.09, 44.21], [-6.64, -1.0, 44.19], [-8.57, 0.8, 44.05], [-10.78, -1.94, 42.27], [-5.54, 5.82, 42.14], [-8.86, -3.76, 42.14], [-5.19, -0.81, 42.03], [-8.51, 0.56, 40.22], [-6.64, -1.01, 40.11], [-7.75, 3.08, 40.11], [-7.45, -3.31, 39.98], [-5.24, -0.57, 38.18], [-8.86, -3.75, 38.06], [-9.97, 0.34, 38.05], [-10.72, -2.18, 37.95], [-7.4, -3.55, 36.14], [-7.75, 3.09, 36.02], [-6.65, -1.03, 36.03], [-8.56, 0.8, 35.9], [-10.78, -1.94, 34.1], [-5.54, 5.82, 33.98], [-8.86, -3.76, 33.97], [-5.19, -0.81, 33.86], [-8.47, 0.52, 32.06], [-6.56, -0.99, 31.84], [-7.73, 3.04, 31.91], [-7.4, -3.3, 31.81], [-5.37, -0.65, 29.71], [-8.87, -3.75, 29.95], [-9.92, 0.26, 29.87], [-10.74, -2.23, 29.77], [-7.88, -4.14, 27.79], [-8.2, 2.8, 28.37], [-7.15, -1.63, 27.84], [-8.66, 0.56, 27.64]], "largest_force_eV_per_A": 0.023}, "notes_on_the_results": {"warnings": ["KErTe₂'s bare levels, and so the dipole, are those of its partly filled plane, and may be far from a real surface's. So may the line-up, where the crystals hardly bond.", "r²SCAN all but closes CuInSe₂'s gap, so its edges are less sure.", "The joined cell has rearranged, moving an atom of K in KErTe₂ by 3.7 Å and an atom of Cu in CuInSe₂ by 1.3 Å, and another search could end elsewhere."]}, "run_times": ["structure search with the learned potential PET-MAD and D3 (212 atoms): 433 s on 16 vCPUs (AMD EPYC).", "r²SCAN+rVV10 potentials and edges of a bulk crystal in our DFT code, 2 runs (4 to 8 atoms): 7 to 10 s each on 16 vCPUs (AMD EPYC).", "HSE06 band edges of a bulk crystal in our DFT code (4 atoms): 27 s on 16 vCPUs (AMD EPYC).", "HSE06 band edges of a bulk crystal in our DFT code (8 atoms): 13 s on 16 vCPUs (AMD EPYC).", "r²SCAN+rVV10 relaxation of a slab in our DFT code, 3 runs (80 to 212 atoms): 166 to 1,864 s each on 16 vCPUs (AMD EPYC).", "r²SCAN+rVV10 single point of a slab in our DFT code (212 atoms): 555 s on 60 vCPUs (AMD EPYC).", "r²SCAN+rVV10 single point of a slab in our DFT code, 2 runs (80 to 132 atoms): 95 to 275 s each on 16 vCPUs (AMD EPYC)."]}